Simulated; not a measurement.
{"formula": "FrK4Cl5", "space_group": "Immm", "property": "effective masses", "method": {"name": "r²SCAN+rVV10 without spin–orbit coupling or phonons, as the bare bands' conductivity masses, averaged over each edge's carriers at 300 K", "program": "The DFT code and BoltzTraP2 26.3.1", "known_error": "In our tests against HSE06 with spin–orbit coupling, r²SCAN's mean masses were 8% off for the electrons of 12 semiconductors and 13% off for the holes of nine, which were mostly too light."}, "notes": ["A carrier's mass is the harmonic mean over directions.", "The distance to the next band is the least at one k-point, among the states within 0.1 eV of the edge.", "Spin–orbit coupling on its heavy atoms can change the masses markedly.", "Values are capped at 50 mₑ. A heavier mass is only rough, and the interpolation's noise can make it far too light.", "Coordinates of k are in the reciprocal axes of the conventional cell.", "The remaining notes are on the crystal's structure and ground state.", "Nearly all the compounds of Fr from which the hull is built are copies of like elements' compounds, so a missing competing phase is likelier than usual.", "The gap of a halide in r²SCAN+rVV10 is typically 25 to 35% too narrow, by our tests.", "With spin–orbit coupling a gap in r²SCAN+rVV10 is usually too narrow, so it needn't be nearer the real one than the gap without."], "values": {"electron_mass_mₑ": 0.44, "electron_masses_by_direction_mₑ": {"along a": 0.41, "along b": 0.44, "along c": 0.5}, "electron_density_of_states_mass_mₑ": 0.44, "effective_density_of_conduction_states_at_300_K_per_cm3": 7.3e+18, "conduction_bottom_at": "Γ", "distance_to_the_next_conduction_band_eV": 0.97, "hole_mass_mₑ": 1.0, "hole_masses_by_direction_mₑ": {"along b": 0.33, "along a": "over 50", "along c": "over 50"}, "hole_density_of_states_mass_mₑ": 5.3, "effective_density_of_valence_states_at_300_K_per_cm3": 3.1e+20, "valence_top_at": "zone-boundary point k = (0.5, 0, 0.5)", "distance_to_the_next_valence_band_eV": 0.19}, "structure": {"cell": {"a": 4.483, "b": 6.515, "c": 22.828}, "sites": [["Fr", "2a", 0, 0, 0], ["K", "4i", 0, 0, 0.207], ["K", "4i", 0, 0, 0.3971], ["Cl", "2d", 0.5, 0, 0.5], ["Cl", "4j", 0.5, 0, 0.1152], ["Cl", "4j", 0.5, 0, 0.3026]], "relaxed_in": "r²SCAN+rVV10", "starting_structure": "a guess, made by putting other elements into another crystal's structure, with its cell estimated from like compounds, by learned potentials and a fit to DFT's volumes"}, "ground_state": {"method": "r²SCAN+rVV10", "program": "dft", "energy_above_hull_meV_per_atom": 37, "magnetic_order": "none"}, "notes_on_the_results": {"notes": ["Holes, whose edge lies at the zone-boundary point k = (0.5, 0, 0.5): 0.33 mₑ along b, 80 along a and over 17000 along c, with a harmonic mean of 1.00. Their density-of-states mass, with all bands and valleys, is 5.33 mₑ. At the edge's own wavevector, the next band lies 0.32 eV lower. Among the states within 0.1 eV of the edge, that vertical distance falls to about 0.19 eV."]}, "run_times": {"this_property": ["r²SCAN+rVV10 single point with band energies, 2 runs (10 atoms, 25 k-points): 24 s (bands at 1 k-point) and 45 s (bands at 40 k-points) on 4 vCPUs (Intel Xeon).", "r²SCAN+rVV10 single point with band energies, 5 runs (10 atoms, 25 k-points): from 10 s (bands at 182 k-points) to 30 s (bands at 320 k-points) on 16 vCPUs, summing to 94 s.", "BoltzTraP2, band interpolation and Boltzmann transport (10 atoms, 7 bands, 680 irreducible k-points): 15 s on 4 vCPUs (Intel Xeon).", "Together these used 31 vCPU-minutes."]}}